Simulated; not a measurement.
{"formula": "YMn3Al9", "space_group": "C2/m", "property": "magnetic ground state among collinear orders", "method": {"name": "r²SCAN", "program": "dft", "known_error": "On metals of V to Ni other than oxides and halides in our tests, it told rightly whether a magnet has a net moment or is an antiferromagnet in 82 of 96, made strong magnets' net moments 14% too large on average, and gave moments to 13 of 22 that have no magnetic order. Its competing phases and elements may have used any of our builds. Put on one zero, their energies agreed within 0.13 meV per atom in nine of ten, but about one magnetic run in fifty ended in another state."}, "notes": ["The moments are spins alone, and a site's is that within a sphere whose radius is about 0.4 of its atom's shortest bond.", "A label such as Mn1 counts that element's sites, in the structure's order.", "Plain r²SCAN's moments in the antiferromagnetic metals that we tested were about right where the measured ones are large, but 1 to 2 μB too high where those are about 2 μB or less. Plain r²SCAN also gives moments, small or large, to many metals that have no magnetic order."], "caution": "Some of these results are doubtful; see the notes after them.", "values": {"magnetic_order": "antiferromagnetic", "kind_of_order_is_decided_in_this_method": false, "net_moment_μB_per_formula_unit": 0.0, "site_moments_μB": {"Mn1": [2.56, -2.56], "Mn2": [2.75, -2.75], "Al1": [0.05, -0.05]}, "list_of_orders": [{"order": "parallel spins", "energy_meV_per_magnetic_atom": 0}, {"order": "spins opposed in none of the Mn2–Mn2 pairs at 2.60 Å, half of the Mn1–Mn2 pairs at 4.45 Å and none of the Mn2–Mn2 pairs at 6.27 Å", "energy_meV_per_magnetic_atom": 22}, {"order": "the ground state's order (spins opposed in all of the Mn2–Mn2 pairs at 2.60 Å, all of the Mn1–Mn2 pairs at 4.45 Å and none of the Mn2–Mn2 pairs at 6.27 Å)", "energy_meV_per_magnetic_atom": 24}]}, "structure": {"cell": {"a": 5.104, "b": 12.735, "c": 6.766, "beta": 111.46}, "sites": [["Y", "2a", 0, 0, 0], ["Mn", "2d", 0, 0.5, 0.5], ["Mn", "4e", 0.25, 0.25, 0], ["Al", "2c", 0, 0, 0.5], ["Al", "8j", 0.0987, 0.388, 0.2171], ["Al", "8j", 0.1804, 0.1755, 0.3431]], "relaxed_in": "r²SCAN", "starting_structure": "a guess, made by putting other elements into another crystal's structure, and relaxing or resizing it with learned potentials"}, "ground_state": {"method": "r²SCAN", "program": "dft", "energy_above_hull_meV_per_atom": 0}, "notes_on_the_results": {"notes": ["By their coarse meshes of k-points, the list's energies can be several meV off.", "The magnetic order is undecided, since the lowest states are too close to rank with confidence. One of them has a net moment of 7.9 μB per formula unit, and the values are for another. Spins are opposed in all of the Mn2–Mn2 pairs at 2.55 Å.", "This is the lowest state found from 13 collinear starts. The list's distances and energies, per Mn, are from rougher runs with fewer k-points, on the structure relaxed from parallel spins. With the two compared states relaxed and with the full k-points, this state lies 0.4 meV per Mn below parallel spins. The list leaves out further states, from +28 up.", "This order ends lower than in the list, after a relaxation that strains the crystal by up to 1.9%."]}}